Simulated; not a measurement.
{"series": "Single impacts of Ar at 25 eV on hydroxylated monoclinic HfO₂(001), with 7.6 bridging OH per nm², after adding 7.6 HF per nm², along the normal", "what_changes": "the aim", "about": "These values are gathered from the members' own records, and the series may have further members that aren't given here. A pair of members is compared in the methods that have both. The methods disagree on it if two put it in opposite orders, each by more than any stated margin, and it's otherwise too close to tell if one is within that margin. Signs are counted likewise. A percentage is null where the mean size is within the margin. Agreement between methods doesn't show that they're right.", "quantities": [{"quantity": "the share of its energy that the projectile takes away, in %", "methods_and_checks": ["Each value is from one trajectory of a neutral atom into a slab at rest, by Born–Oppenheimer dynamics in VASP in the functional that is named. It hasn't been checked against measurements. The periodic cells are small, which can change what leaves and the damage. Such cells were tested against much larger ones with Ar, on a learned potential. Where either cell lost an atom off its top, both lost as many in about 70%. The counts of broken bonds differed by 28% of their mean. Bonds are judged by distance."], "members": [{"member": "a point 0.1 Å from the highest Hf atom", "note": "In r²SCAN: The Ar is reflected, and keeps 3.04 eV (12.2% of its energy). Knocked off the top: HF and H₂O. Once relaxed, atoms of the slab that have moved by over 1 Å: 1 O and 3 H (the deepest began 0.1 Å beneath the host's top), of which 2 took a like atom's place (2 with no change of bonds, as when a group turns). The furthest move is 2.09 Å. Bonds between its remaining atoms that are broken: 1 Hf–O. New ones: none. Still in the cell, but no longer within a bond's length of the slab: H₂O. Its own record lists a doubt.", "r²SCAN": 12.2}, {"member": "point 1 of an evenly scattered sequence", "note": "In r²SCAN: The Ar is reflected, and keeps 1.24 eV (5.0% of its energy). Knocked off the top: H₂O. Once relaxed, atoms of the slab that have moved by over 1 Å: 1 Hf, 4 O, 4 F and 7 H (the deepest began 2.2 Å beneath the host's top), of which 1 took a like atom's place. The furthest move is 6.07 Å. Bonds between its remaining atoms that are broken: 6 Hf–O, 3 Hf–F and 1 O–H. New ones: 3 Hf–F, 1 Hf–O and 1 O–H (0.99 to 2.72 Å). Still in the cell, but no longer within a bond's length of the slab: H₂O, H₂O and H₂O. Its own record lists a doubt.", "r²SCAN": 5.0}]}, {"quantity": "the projectile's greatest depth beneath the host's highest atom, in Å", "methods_and_checks": ["Each value is from one trajectory of a neutral atom into a slab at rest, by Born–Oppenheimer dynamics in VASP in the functional that is named. It hasn't been checked against measurements."], "members": [{"member": "a point 0.1 Å from the highest Hf atom", "note": "Its own record lists a doubt.", "r²SCAN": -0.11}, {"member": "point 1 of an evenly scattered sequence", "note": "Its own record lists a doubt.", "r²SCAN": 1.19}]}, {"quantity": "the greatest kinetic energy of any of the slab's atoms, in eV", "methods_and_checks": ["Each value is from one trajectory of a neutral atom into a slab at rest, by Born–Oppenheimer dynamics in VASP in the functional that is named. It hasn't been checked against measurements."], "members": [{"member": "a point 0.1 Å from the highest Hf atom", "note": "Its own record lists a doubt.", "r²SCAN": 10.58}, {"member": "point 1 of an evenly scattered sequence", "note": "Its own record lists a doubt.", "r²SCAN": 9.0}]}, {"quantity": "the potential energy at the step with the greatest force on the projectile, in eV", "methods_and_checks": ["Single points in VASP on structures from one r²SCAN trajectory for each member, counted from the slab at rest and the projectile far away. All the methods share those structures, and what an impact leaves is partly chance, so their agreement doesn't make a jump between members a trend. No such energy has been checked against a measurement."], "members": [{"member": "a point 0.1 Å from the highest Hf atom", "note": "Its own record lists a doubt.", "r²SCAN": 7.5, "r²SCAN+rVV10": 7.36, "PBEsol": 7.07, "RPBE": 7.97, "HSE06": 7.51}, {"member": "point 1 of an evenly scattered sequence", "note": "Its own record lists a doubt.", "r²SCAN": 9.12, "r²SCAN+rVV10": 8.91, "PBEsol": 8.53, "RPBE": 9.89}], "agreement": {"margin": 0.2, "all methods": {"on_each_member's_sign": {"agree": 2, "disagree": 0}, "on_each_pair's_order": {"agree": 1, "disagree": 0}}, "r²SCAN+rVV10 against r²SCAN": {"on_each_member's_sign": {"agree": 2, "disagree": 0}, "on_each_pair's_order": {"agree": 1, "disagree": 0}, "mean_difference": -0.175, "mean_absolute_difference_as_percent_of_the_mean_size": 2.1, "mean_absolute_difference_in_changes_between_members_as_percent_of_their_mean_size": 4.3}, "PBEsol against r²SCAN": {"on_each_member's_sign": {"agree": 2, "disagree": 0}, "on_each_pair's_order": {"agree": 1, "disagree": 0}, "mean_difference": -0.51, "mean_absolute_difference_as_percent_of_the_mean_size": 6.1, "mean_absolute_difference_in_changes_between_members_as_percent_of_their_mean_size": 9.9}, "RPBE against r²SCAN": {"on_each_member's_sign": {"agree": 2, "disagree": 0}, "on_each_pair's_order": {"agree": 1, "disagree": 0}, "mean_difference": 0.62, "mean_absolute_difference_as_percent_of_the_mean_size": 7.5, "mean_absolute_difference_in_changes_between_members_as_percent_of_their_mean_size": 18.5}}}, {"quantity": "the lasting energy of the relaxed slab and of all that left it, in eV", "methods_and_checks": ["Single points in VASP on structures from one r²SCAN trajectory for each member, counted from the slab at rest and the projectile far away. All the methods share those structures, and what an impact leaves is partly chance, so their agreement doesn't make a jump between members a trend. No such energy has been checked against a measurement. The periodic cells are small, which can change what leaves and the damage. Such cells were tested against much larger ones with Ar, on a learned potential. Where either cell lost an atom off its top, both lost as many in about 70%. The counts of broken bonds differed by 28% of their mean. Bonds are judged by distance."], "members": [{"member": "a point 0.1 Å from the highest Hf atom", "note": "Its own record lists a doubt.", "r²SCAN": 2.88, "r²SCAN+rVV10": 3.36, "PBEsol": 2.84, "RPBE": 0.77}, {"member": "point 1 of an evenly scattered sequence", "note": "Its own record lists a doubt.", "r²SCAN": 3.67, "r²SCAN+rVV10": 4.35, "PBEsol": 3.57, "RPBE": 0.46}], "agreement": {"margin": 0.3, "all methods": {"on_each_member's_sign": {"agree": 2, "disagree": 0}, "on_each_pair's_order": {"agree": 0, "disagree": 1}}, "r²SCAN+rVV10 against r²SCAN": {"on_each_member's_sign": {"agree": 2, "disagree": 0}, "on_each_pair's_order": {"agree": 1, "disagree": 0}, "mean_difference": 0.58, "mean_absolute_difference_as_percent_of_the_mean_size": 17.7, "mean_absolute_difference_in_changes_between_members_as_percent_of_their_mean_size": 25.3}, "PBEsol against r²SCAN": {"on_each_member's_sign": {"agree": 2, "disagree": 0}, "on_each_pair's_order": {"agree": 1, "disagree": 0}, "mean_difference": -0.07, "mean_absolute_difference_as_percent_of_the_mean_size": 2.1, "mean_absolute_difference_in_changes_between_members_as_percent_of_their_mean_size": 7.6}, "RPBE against r²SCAN": {"on_each_member's_sign": {"agree": 2, "disagree": 0}, "on_each_pair's_order": {"agree": 0, "disagree": 1}, "mean_difference": -2.66, "mean_absolute_difference_as_percent_of_the_mean_size": 81.2, "mean_absolute_difference_in_changes_between_members_as_percent_of_their_mean_size": 139.2}}}]}